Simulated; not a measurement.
{"material": "P-3m1 SrMg₂As₂(0001) on I4/mcm TlSe(110)", "family": "junctions of semiconductors and insulators", "design": {"substrate": "TlSe", "film": "SrMg2As2", "fit": 1}, "method": "One abrupt interface between two stoichiometric slabs in vacuum, at 0 K, with the film strained to the substrate. Indices are on the axes of each space group's standard setting. Each crystal was relaxed beforehand in r²SCAN+rVV10 in VASP. The learned potential PET-MAD ranked its faces and endings, and with D3 chose the arrangement, and but for magnetic metals and some other magnets set the film's thinning and inner displacements and each slab's far face, which DFT holds as they are. r²SCAN+rVV10 in our DFT code (PAW, 480 eV, dipole correction) relaxed up to 6 Å on each side of the interface, and the same atoms of each slab alone, for up to three pairs of endings. The values are those of the pair with the highest work of separation less the cost of its two cuts, which is the potential's less what the bare slabs gain in DFT. Band edges are those of the unstrained bulk crystals in HSE06, plus any spin–orbit shift from r²SCAN in VASP, lined up by the atoms' potentials in each slab's middle, and followed to the interface along any field there.", "check_against_measurements": {"summary": "The valence offsets were compared with published measurements on 103 pairs, whatever face was measured, and the conduction offsets on 40, many of them derived from measured gaps. They were 0.91 and 0.93 eV off (root mean square). Half of the valence offsets were within 0.38 eV, but 19 missed by over 1 eV, and the worst by 3.9 eV. Sorted afterwards, those with a face that is said to be made neutral by a partly filled plane, or with a warning of a field, did no better than predicting no change, and those with a gap of over 6 eV were about 1.2 eV off. The work and the dipole are unchecked. About a fifth of the library was added after this comparison: most of its magnets, ordered alloys and semimetals, every crystal of over 24 atoms, and those with Pr, Nd or a noble gas.", "properties": {"valence offset": {"bar": "missed, with a mean error in a change of 0.92 eV, against a bar of 0.35 and 1.76 for predicting no change", "least_change_taken_as_resolved": "0.95 eV"}, "conduction offset": {"bar": "missed, with a mean error in a change of 0.70 eV, against a bar of 0.35 and 1.42 for predicting no change", "least_change_taken_as_resolved": "0.95 eV"}}}, "warnings": ["Spin–orbit coupling may close or invert TlSe's gap, which these edges don't allow for, so they may be out by a few tenths of an eV.", "Nothing tests how far the two crystals would react in time, or whether this interface could be grown. Other faces, endings or oxygen contents can give very different values."], "caution": "Some of these results are doubtful; see the notes after them.", "substrate": {"formula": "TlSe", "space_group": "I4/mcm", "lattice_lengths_A": [8.043, 8.043, 7.039], "face": "(110)", "cells_in_the_ending": 1, "outer_planes_before_relaxing": "Tl, Se at 0.8 Å, Tl₂Se₂ at 2.8 Å (the cut goes through a plane of Tl₂, and leaves it partly filled, with Tl)", "on_the_relaxed_bare_face": "each element's outermost atom lies at a depth of 0.0 Å for Tl and 0.5 Å for Se", "hse06_gap_eV": 0.52, "r2scan_rvv10_gap_without_spin_orbit_coupling_eV": 0.17, "spin_orbit_coupling_included": true, "bare_ionisation_energy_eV": 4.45, "bare_electron_affinity_eV": 3.92}, "film": {"formula": "SrMg2As2", "space_group": "P-3m1", "lattice_lengths_A": [4.402, 4.402, 7.389], "face": "(0001)", "cells_in_the_ending": 1, "outer_planes_before_relaxing": "Mg, As at 0.8 Å, Sr at 2.7 Å", "on_the_relaxed_bare_face": "each element's outermost atom lies at a depth of 0.0 Å for Mg, 0.6 Å for As and 2.6 Å for Sr", "note": "The lattice lengths are the unstrained crystal's, and the bare levels the strained film's.", "hse06_gap_eV": 1.86, "r2scan_rvv10_gap_without_spin_orbit_coupling_eV": 1.7, "spin_orbit_coupling_included": true, "bare_ionisation_energy_eV": 4.28, "bare_electron_affinity_eV": 2.42}, "fit": "7 cells of SrMg₂As₂(0001) on 3 of TlSe(110), with [1-540] along [1-10], in 120.1 Å² and 201 atoms; the film is strained by +4.7% and −2.3% in the plane and −0.4% along its normal", "values": {"valence_offset_eV": 0.15, "conduction_offset_eV": 1.49, "work_of_separation_J_per_m2": 0.41, "shortest_distance_across_A": 2.74, "interface_dipole_eV": -0.02, "alignment": "staggered (type II), with the lower conduction edge in TlSe and the higher valence edge in SrMg₂As₂"}, "standard_errors": {}, "definitions": {"valence_offset_eV": "The film's valence edge less the substrate's.", "conduction_offset_eV": "The film's conduction edge less the substrate's.", "work_of_separation_J_per_m2": "The energy to part the interface into two relaxed slabs, with the film still strained.", "shortest_distance_across_A": "The shortest distance between an atom of the substrate and one of the film.", "interface_dipole_eV": "How far joining raises the film's levels against the substrate's, from where a common vacuum level puts them."}, "search": ["the learned potential PET-MAD, with D3's dispersion, relaxed 32 placings, and has a work of separation of 0.46 J/m² for this one", "TlSe ends, before relaxing and in one cell of its face, in Tl, Se at 0.8 Å, Tl₂Se₂ at 2.8 Å (the cut goes through a plane of Tl₂, and leaves it partly filled, with Tl)", "SrMg₂As₂ ends, before relaxing and in one cell of its face, in Mg, As at 0.8 Å, Sr at 2.7 Å"], "other_endings": [], "bonding": "shortest distance across 2.74 Å (Mg–Se, the film's atom first); contacts within 1.17 times their covalent radii and 0.7 Å of both atoms' shortest: Mg–Se 2.5 per nm² at 2.74–2.76 Å, Mg–Tl 4.2 per nm² at 2.82–3.30 Å", "structure": {"cell_A": [[-9.672, 5.985, 0.0], [-0.721, -11.971, 0.0], [0.0, 0.0, 57.6]], "symbols": "Tl Se Tl Tl Se Se Se Tl Tl Se Tl Tl Se Se Se Tl Tl Se Tl Tl Se Se Se Tl Tl Se Tl Tl Se Se Se Tl Tl Se Tl Tl Se Se Se Tl Tl Se Tl Tl Se Se Se Tl Tl Se Tl Tl Se Se Se Tl Tl Se Tl Tl Se Se Se Tl Tl Se Tl Tl Se Se Se Tl Tl Se Tl Tl Se Se Se Tl Tl Se Tl Tl Se Se Se Tl Tl Se Tl Tl Se Se Se Tl Mg As Sr As Mg Mg As Sr As Mg Mg As Sr As Mg Mg As Sr As Mg Mg As Sr As Mg Mg As Sr As Mg Mg As Sr As Mg Mg As Sr As Mg Mg As Sr As Mg Mg As Sr As Mg Mg As Sr As Mg Mg As Sr As Mg Mg As Sr As Mg Mg As Sr As Mg Mg As Sr As Mg Mg As Sr As Mg Mg As Sr As Mg Mg As Sr As Mg Mg As Sr As Mg Mg As Sr As Mg Mg As Sr As Mg", "substrate_atoms": 96, "positions_from_the_learned_potential_A": [[-0.97, -1.59, 6.69], [-9.08, 1.48, 7.16], [-0.51, -5.88, 9.17], [-5.06, -3.1, 9.18], [-6.06, -0.56, 9.22], [-2.49, -2.45, 9.26], [-9.11, 1.49, 11.24], [-2.78, -4.49, 12.1], [-0.93, -1.5, 12.1], [-4.27, -1.5, 12.9], [-5.2, -2.99, 14.94], [-10.03, -0.0, 14.94], [-1.17, -3.41, 14.94], [-7.37, 0.42, 14.94], [-4.27, -1.5, 16.98], [-0.93, -1.5, 17.78], [-2.78, -4.49, 17.78], [-9.11, 1.5, 18.58], [-10.03, -0.0, 20.63], [-5.2, -2.99, 20.63], [-6.01, -0.42, 20.63], [-2.53, -2.57, 20.63], [-9.11, 1.5, 22.67], [-2.82, -4.46, 23.45], [-0.89, -1.56, 23.49], [-4.24, -1.47, 24.38], [-5.34, -2.78, 26.43], [-9.84, -0.1, 26.22], [-1.1, -3.52, 26.34], [-7.3, 0.4, 26.7], [-4.1, -1.42, 28.5], [-2.78, -4.67, 28.47], [-4.67, -7.58, 6.69], [-3.12, -10.49, 7.16], [-3.49, 0.11, 9.17], [-8.05, 2.88, 9.18], [-9.04, 5.43, 9.22], [-6.2, -8.43, 9.26], [-2.42, 1.49, 11.24], [-5.76, 1.5, 12.1], [-4.63, -7.48, 12.1], [-7.25, 4.49, 12.9], [-8.18, 2.99, 14.94], [-3.34, 0.0, 14.94], [-4.88, -9.4, 14.94], [-1.4, -11.55, 14.94], [-7.25, 4.49, 16.98], [-4.63, -7.48, 17.78], [-5.76, 1.5, 17.78], [-2.42, 1.5, 18.58], [-3.34, 0.0, 20.63], [-8.18, 2.99, 20.63], [-9.71, -6.41, 20.63], [-6.24, -8.56, 20.63], [-2.42, 1.5, 22.67], [-5.78, 1.4, 23.49], [-4.76, -7.46, 23.33], [-7.3, 4.44, 24.46], [-8.08, 2.95, 26.59], [-3.22, -0.04, 26.43], [-4.28, 2.47, 26.17], [-1.36, -11.38, 26.29], [-8.08, -7.29, 28.54], [-4.77, -9.09, 29.18], [-7.66, -1.59, 6.69], [-6.1, -4.5, 7.16], [-7.19, -5.88, 9.17], [-2.08, -9.09, 9.18], [-3.08, -6.54, 9.22], [-9.18, -2.45, 9.26], [-6.13, -4.5, 11.24], [-9.47, -4.49, 12.1], [-7.61, -1.5, 12.1], [-1.29, -7.48, 12.9], [-2.21, -8.98, 14.94], [-7.05, -5.99, 14.94], [-7.86, -3.41, 14.94], [-4.38, -5.56, 14.94], [-1.29, -7.48, 16.98], [-7.61, -1.5, 17.78], [-9.47, -4.49, 17.78], [-6.12, -4.49, 18.58], [-7.05, -5.99, 20.63], [-2.21, -8.98, 20.63], [-3.02, -6.41, 20.63], [-9.22, -2.57, 20.63], [-6.12, -4.49, 22.67], [-9.49, -4.52, 23.38], [-7.58, -1.56, 23.35], [-1.26, -7.4, 24.18], [-2.43, -8.89, 26.02], [-7.1, -5.92, 26.39], [-7.95, -3.34, 26.42], [-4.48, -5.38, 26.22], [-1.62, -7.51, 28.23], [-9.7, -4.25, 28.8], [-2.23, 1.09, 50.91], [-2.3, -8.36, 50.34], [-4.75, -9.18, 48.34], [-2.21, 1.08, 46.43], [-2.28, -8.35, 45.63], [-2.22, 1.1, 43.74], [-2.3, -8.34, 42.93], [-4.74, -9.19, 41.01], [-2.21, 1.08, 39.08], [-2.28, -8.35, 38.27], [-2.22, 1.1, 36.38], [-2.31, -8.34, 35.59], [-4.72, -9.2, 33.52], [-2.2, 1.12, 31.44], [-2.14, -8.14, 30.83], [-1.06, -3.19, 50.91], [-0.41, -0.66, 50.34], [-2.85, -1.48, 48.34], [-1.04, -3.19, 46.43], [-0.39, -0.66, 45.63], [-1.05, -3.18, 43.74], [-0.4, -0.64, 42.93], [-2.84, -1.49, 41.01], [-1.04, -3.19, 39.08], [-0.39, -0.66, 38.27], [-1.05, -3.18, 36.38], [-0.4, -0.65, 35.59], [-2.83, -1.47, 33.63], [-0.99, -3.2, 31.74], [-0.35, -0.7, 31.02], [-8.38, -5.75, 50.91], [-7.73, -3.23, 50.34], [-10.17, -4.05, 48.34], [-8.36, -5.76, 46.43], [-7.71, -3.22, 45.63], [-8.37, -5.74, 43.74], [-7.72, -3.21, 42.93], [-10.16, -4.05, 41.01], [-8.36, -5.76, 39.08], [-7.71, -3.22, 38.27], [-8.37, -5.74, 36.38], [-7.73, -3.21, 35.6], [-10.22, -4.02, 33.64], [-8.38, -5.73, 31.93], [-7.67, -3.23, 31.21], [-9.55, -1.48, 50.91], [-8.9, 1.05, 50.34], [-1.68, -5.76, 48.34], [-9.53, -1.48, 46.43], [-8.88, 1.05, 45.63], [-9.54, -1.47, 43.74], [-8.89, 1.07, 42.93], [-1.67, -5.76, 41.01], [-9.53, -1.48, 39.08], [-8.88, 1.05, 38.27], [-9.54, -1.47, 36.38], [-8.89, 1.07, 35.6], [-1.66, -5.77, 33.66], [-9.46, -1.45, 31.79], [-8.83, 1.06, 31.05], [-6.48, 1.94, 50.91], [-6.55, -7.5, 50.34], [-8.28, 3.65, 48.34], [-6.46, 1.94, 46.43], [-6.53, -7.5, 45.63], [-6.47, 1.96, 43.74], [-6.54, -7.48, 42.93], [-8.27, 3.64, 41.01], [-6.46, 1.94, 39.08], [-6.53, -7.5, 38.27], [-6.47, 1.96, 36.38], [-6.53, -7.51, 35.6], [-8.23, 3.62, 33.66], [-6.4, 1.89, 31.62], [-6.71, -7.42, 30.89], [-4.13, -6.61, 50.91], [-3.48, -4.08, 50.34], [-5.92, -4.9, 48.34], [-4.11, -6.61, 46.43], [-3.46, -4.08, 45.63], [-4.12, -6.6, 43.74], [-3.47, -4.06, 42.93], [-5.91, -4.91, 41.01], [-4.11, -6.61, 39.08], [-3.46, -4.08, 38.27], [-4.12, -6.6, 36.38], [-3.46, -4.07, 35.6], [-5.9, -4.97, 33.7], [-4.14, -6.63, 31.69], [-3.47, -4.06, 31.15], [-5.31, -2.33, 50.91], [-4.66, 0.19, 50.34], [-7.1, -0.63, 48.34], [-5.29, -2.34, 46.43], [-4.64, 0.2, 45.63], [-5.3, -2.32, 43.74], [-4.65, 0.21, 42.93], [-7.09, -0.63, 41.01], [-5.29, -2.34, 39.08], [-4.64, 0.2, 38.27], [-5.3, -2.32, 36.38], [-4.63, 0.22, 35.59], [-7.05, -0.6, 33.68], [-5.29, -2.4, 31.91], [-4.68, -0.04, 30.77]], "relaxed_positions_A": [[-0.97, -1.59, 6.69], [-9.08, 1.48, 7.16], [-0.51, -5.88, 9.17], [-5.06, -3.1, 9.18], [-6.06, -0.56, 9.22], [-2.49, -2.45, 9.26], [-9.11, 1.49, 11.24], [-2.78, -4.49, 12.1], [-0.93, -1.5, 12.1], [-4.27, -1.5, 12.9], [-5.2, -2.99, 14.94], [-10.03, 0.0, 14.94], [-1.17, -3.41, 14.94], [-7.37, 0.42, 14.94], [-4.27, -1.5, 16.98], [-0.93, -1.5, 17.78], [-2.78, -4.49, 17.78], [-9.11, 1.5, 18.58], [-10.03, 0.0, 20.63], [-5.2, -2.99, 20.63], [-6.01, -0.42, 20.63], [-2.53, -2.57, 20.63], [-9.11, 1.5, 22.67], [-2.83, -4.47, 23.48], [-0.89, -1.55, 23.57], [-4.27, -1.5, 24.33], [-5.35, -2.81, 26.43], [-9.83, -0.08, 26.15], [-1.08, -3.52, 26.34], [-7.29, 0.37, 26.62], [-4.11, -1.42, 28.47], [-2.75, -4.69, 28.5], [-4.67, -7.58, 6.69], [-3.12, -10.49, 7.16], [-3.49, 0.11, 9.17], [-8.05, 2.88, 9.18], [-9.04, 5.43, 9.22], [-6.2, -8.43, 9.26], [-2.42, 1.49, 11.24], [-5.76, 1.5, 12.1], [-4.63, -7.48, 12.1], [-7.25, 4.49, 12.9], [-8.18, 2.99, 14.94], [-3.34, 0.0, 14.94], [-4.88, -9.4, 14.94], [-1.4, -11.55, 14.94], [-7.25, 4.49, 16.98], [-4.63, -7.48, 17.78], [-5.76, 1.5, 17.78], [-2.42, 1.5, 18.58], [-3.34, 0.0, 20.63], [-8.18, 2.99, 20.63], [-9.71, -6.41, 20.63], [-6.24, -8.56, 20.63], [-2.42, 1.5, 22.67], [-5.8, 1.4, 23.53], [-4.77, -7.47, 23.41], [-7.31, 4.45, 24.43], [-8.05, 2.94, 26.6], [-3.28, -0.01, 26.38], [-4.28, 2.51, 26.1], [-1.38, -11.4, 26.27], [-8.16, -7.28, 28.55], [-4.76, -9.15, 29.25], [-7.66, -1.59, 6.69], [-6.1, -4.5, 7.16], [-7.19, -5.88, 9.17], [-2.08, -9.09, 9.18], [-3.08, -6.54, 9.22], [-9.18, -2.45, 9.26], [-6.13, -4.5, 11.24], [-9.47, -4.49, 12.1], [-7.61, -1.5, 12.1], [-1.29, -7.48, 12.9], [-2.21, -8.98, 14.94], [-7.05, -5.99, 14.94], [-7.86, -3.41, 14.94], [-4.38, -5.56, 14.94], [-1.29, -7.48, 16.98], [-7.61, -1.5, 17.78], [-9.47, -4.49, 17.78], [-6.12, -4.49, 18.58], [-7.05, -5.99, 20.63], [-2.21, -8.98, 20.63], [-3.02, -6.41, 20.63], [-9.22, -2.57, 20.63], [-6.12, -4.49, 22.67], [-9.49, -4.52, 23.44], [-7.56, -1.56, 23.41], [-1.27, -7.43, 24.15], [-2.41, -8.89, 26.08], [-7.17, -5.9, 26.39], [-7.96, -3.32, 26.42], [-4.53, -5.42, 26.25], [-1.56, -7.48, 28.21], [-9.78, -4.27, 28.89], [-2.21, 1.09, 50.91], [-2.28, -8.35, 50.34], [-4.73, -9.17, 48.33], [-2.19, 1.09, 46.43], [-2.26, -8.35, 45.62], [-2.2, 1.1, 43.73], [-2.27, -8.33, 42.93], [-4.72, -9.18, 41.0], [-2.19, 1.09, 39.07], [-2.26, -8.35, 38.26], [-2.2, 1.1, 36.37], [-2.28, -8.34, 35.57], [-4.7, -9.2, 33.53], [-2.16, 1.12, 31.34], [-2.12, -8.15, 30.82], [-1.04, -3.18, 50.91], [-0.39, -0.66, 50.34], [-2.83, -1.48, 48.33], [-1.02, -3.19, 46.43], [-0.37, -0.65, 45.62], [-1.03, -3.17, 43.73], [-0.38, -0.64, 42.93], [-2.82, -1.48, 41.0], [-1.02, -3.19, 39.07], [-0.37, -0.65, 38.26], [-1.03, -3.17, 36.37], [-0.38, -0.64, 35.56], [-2.8, -1.49, 33.64], [-0.97, -3.22, 31.68], [-0.33, -0.75, 30.95], [-8.36, -5.75, 50.91], [-7.71, -3.22, 50.34], [-10.15, -4.04, 48.33], [-8.34, -5.75, 46.43], [-7.69, -3.22, 45.62], [-8.35, -5.74, 43.73], [-7.7, -3.2, 42.93], [-10.14, -4.05, 41.0], [-8.34, -5.75, 39.07], [-7.69, -3.22, 38.26], [-8.35, -5.74, 36.37], [-7.7, -3.21, 35.58], [-10.18, -4.02, 33.64], [-8.37, -5.72, 31.82], [-7.64, -3.21, 31.15], [-9.53, -1.47, 50.91], [-8.88, 1.05, 50.34], [-1.66, -5.75, 48.33], [-9.51, -1.48, 46.43], [-8.86, 1.06, 45.62], [-9.52, -1.46, 43.73], [-8.87, 1.07, 42.93], [-1.65, -5.76, 41.0], [-9.51, -1.48, 39.07], [-8.86, 1.06, 38.26], [-9.52, -1.46, 36.37], [-8.87, 1.07, 35.58], [-1.62, -5.78, 33.65], [-9.43, -1.45, 31.72], [-8.8, 1.05, 30.99], [-6.46, 1.95, 50.91], [-6.53, -7.5, 50.34], [-8.26, 3.65, 48.33], [-6.44, 1.94, 46.43], [-6.51, -7.49, 45.62], [-6.45, 1.96, 43.73], [-6.52, -7.48, 42.93], [-8.25, 3.65, 41.0], [-6.44, 1.94, 39.07], [-6.51, -7.49, 38.26], [-6.45, 1.96, 36.37], [-6.51, -7.5, 35.57], [-8.22, 3.62, 33.64], [-6.36, 1.9, 31.54], [-6.67, -7.41, 30.87], [-4.11, -6.6, 50.91], [-3.46, -4.08, 50.34], [-5.9, -4.9, 48.33], [-4.09, -6.61, 46.43], [-3.44, -4.07, 45.62], [-4.1, -6.59, 43.73], [-3.45, -4.06, 42.93], [-5.89, -4.91, 41.0], [-4.09, -6.61, 39.07], [-3.44, -4.07, 38.26], [-4.1, -6.59, 36.37], [-3.44, -4.07, 35.57], [-5.89, -4.97, 33.7], [-4.13, -6.64, 31.62], [-3.46, -4.07, 31.16], [-5.29, -2.33, 50.91], [-4.64, 0.2, 50.34], [-7.08, -0.62, 48.33], [-5.27, -2.33, 46.43], [-4.62, 0.2, 45.62], [-5.28, -2.32, 43.73], [-4.63, 0.22, 42.93], [-7.07, -0.63, 41.0], [-5.27, -2.33, 39.07], [-4.62, 0.2, 38.26], [-5.28, -2.32, 36.37], [-4.61, 0.22, 35.56], [-7.03, -0.61, 33.67], [-5.27, -2.4, 31.85], [-4.66, -0.04, 30.77]], "largest_force_eV_per_A": 0.025}, "notes_on_the_results": {"warnings": ["TlSe's bare levels, and so the dipole, are those of its partly filled plane, and may be far from a real surface's. So may the line-up, where the crystals hardly bond.", "The joined cell has rearranged, moving an atom of Tl in TlSe by 2.2 Å, and another search could end elsewhere."]}, "run_times": ["structure search with the learned potential PET-MAD and D3 (201 atoms): 258 s on 16 vCPUs (Intel Xeon).", "r²SCAN+rVV10 potentials and edges of a bulk crystal in our DFT code, 2 runs (5 to 8 atoms): 5 to 18 s each on 16 vCPUs (AMD EPYC, Intel Xeon).", "HSE06 band edges of a bulk crystal in our DFT code, 2 runs (5 to 8 atoms): 10 to 12 s each on 16 vCPUs (AMD EPYC).", "r²SCAN+rVV10 relaxation of a slab in our DFT code, 3 runs (96 to 201 atoms): 60 to 1,135 s each on 16 vCPUs (Intel Xeon).", "r²SCAN+rVV10 single point of a slab in our DFT code, 3 runs (96 to 201 atoms): 96 to 432 s each on 16 vCPUs (Intel Xeon)."]}